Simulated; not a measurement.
{"property": "segregation of a dopant, solute or vacancy to a planar fault", "host": "W", "host_structure": "bcc", "fault": "coherent twin boundary on (1 1 2)", "guest": "In on a site of W", "series": ["Guests on sites of W at the coherent twin boundary on (1 1 2) in bcc W"], "definition": "A segregation energy is that of the cell with the guest at a site, less that with it at the reference, 9.1 Å from the fault's middle. A negative one means that the fault binds the guest. The crystal is mirrored across the boundary.", "method": "r²SCAN, with plane waves and PAW, in a fixed periodic cell of 168 sites, in which the faults lie 18 Å apart and the guest 9.0 Å from its images. The learned potential PET-MAD, which knows no charge, relaxed 15 starts, with the guest or its neighbours pushed off each site. r²SCAN relaxed every atom, from each ideal site, keeping each start's symmetry, with each grain's centre held sideways, and also the joint centre of the two twin planes. The plane waves faded out smoothly about a cutoff of 360 eV, with Gaussian smearing of 0.2 eV, and energies are taken to zero width. It was relaxed on 4×4×1 k-points, and its energy is on 7×7×2. The DFT code's search for lower electronic states ran on each final structure, on the coarser mesh, and included magnetic ones. PBEsol and RPBE repeated the main sites as single points on r²SCAN's structures, at 330 and 330 eV. The structures were scaled by 0.995 for PBEsol and 1.009 for RPBE, which brings the pure host to that functional's own volume. There is no spin–orbit coupling, and no vibration or temperature. Neighbours are listed out to 3.35 Å, or to 1.22 times the nearest one's distance if that is more.", "known_errors": "These segregation energies haven't been checked against measurements. Wider or longer cells, or denser k-meshes, moved the energies of ten substitutional solutes in nonmagnetic elemental metals by 0.005 eV (5%) on average, and at most by 0.02. Larger cells weren't tried in compounds. A search with three times the starts and no symmetry changed one of 13 cases drawn at random, none of them an interstitial, by over 0.01 eV. That was Ni in TiN, by 0.06, which can leave its site in several directions. A metal's expansion is an estimate, corrected by the finer mesh's stress and a guessed stiffness, and can differ by 0.05 Å from its relaxed structure's.", "segregation_energy_on_the_site_nearest_the_fault's_middle_eV": {"r2SCAN": -0.167, "PBEsol": -0.146, "RPBE": -0.149}, "agreement": "The methods agree on the sign. They span 0.021, or 14% of their mean size.", "lowest_site_near_the_fault": {"height_ang": -1.37, "segregation_energy_eV": {"r2SCAN": -0.374, "PBEsol": -0.33, "RPBE": -0.332}}, "sites": [{"height_ang": 0.0, "segregation_energy_eV": {"r2SCAN": -0.167, "PBEsol": -0.146, "RPBE": -0.149}, "r2SCAN": {"without_the_guest": {"neighbours_ang": "2 W at 2.744, 6 W at 2.787, 4 W at 3.190, 2 W at 3.215", "bader_charge_e": 0.02}, "neighbours_ang": "1 W at 2.810, 2 W at 2.822, 4 W at 2.850, 1 W at 2.870, 4 W at 3.146, 2 W at 3.249", "move_off_the_site_ang": 0.05, "bader_charge_e": 0.1, "segregation_on_the_coarser_mesh_eV": -0.184}}, {"height_ang": -1.37, "segregation_energy_eV": {"r2SCAN": -0.374, "PBEsol": -0.33, "RPBE": -0.332}, "r2SCAN": {"without_the_guest": {"neighbours_ang": "1 W at 2.721, 2 W at 2.729, 3 W at 2.743, 2 W at 2.788, 1 W at 3.154, 2 W at 3.161, 2 W at 3.190", "bader_charge_e": -0.02}, "neighbours_ang": "1 W at 2.747, 2 W at 2.791, 1 W at 2.809, 1 W at 2.819, 1 W at 2.845, 2 W at 2.856, 1 W at 3.127, 4 W at 3.155", "move_off_the_site_ang": 0.04, "bader_charge_e": 0.05, "segregation_on_the_coarser_mesh_eV": -0.396}}, {"height_ang": -2.63, "segregation_energy_eV": {"r2SCAN": 0.041}, "r2SCAN": {"without_the_guest": {"neighbours_ang": "2 W at 2.729, 3 W at 2.743, 2 W at 2.752, 1 W at 2.785, 4 W at 3.163, 1 W at 3.172, 1 W at 3.215", "bader_charge_e": 0.0}, "neighbours_ang": "2 W at 2.801, 1 W at 2.807, 1 W at 2.817, 3 W at 2.823, 1 W at 2.828, 2 W at 3.122, 2 W at 3.150, 1 W at 3.172, 1 W at 3.216", "move_off_the_site_ang": 0.01, "bader_charge_e": 0.09, "segregation_on_the_coarser_mesh_eV": 0.02}}, {"height_ang": -7.81, "segregation_energy_eV": {"r2SCAN": 0.02}, "r2SCAN": {"without_the_guest": {"neighbours_ang": "7 W at 2.745, 1 W at 2.749, 6 W at 3.170", "bader_charge_e": 0.0}, "neighbours_ang": "6 W at 2.812, 2 W at 2.815, 5 W at 3.150, 1 W at 3.155", "move_off_the_site_ang": 0.0, "bader_charge_e": 0.1, "segregation_on_the_coarser_mesh_eV": 0.023}}, {"height_ang": -9.11, "role": "the reference", "stands_at_eV": 0.0, "r2SCAN": {"without_the_guest": {"neighbours_ang": "8 W at 2.745, 6 W at 3.169", "bader_charge_e": 0.0}, "neighbours_ang": "8 W at 2.812, 6 W at 3.150", "move_off_the_site_ang": 0.0, "bader_charge_e": 0.1}}], "relaxation_volume_at_the_reference_from_the_cell's_pressure_r2SCAN_ang3": 3.4, "clean_fault_r2SCAN": {"energy_mJ_per_m2": 827, "expansion_along_the_normal_ang": 0.09, "volume_for_each_site_ang3": 16.0}, "perfect_crystal_r2SCAN": {"space_group": "Im-3m (229)", "unstrained_cell_to_which_the_indices_refer": {"a_ang": 3.169, "b_ang": 3.169, "c_ang": 3.169, "alpha": 90.0, "beta": 90.0, "gamma": 90.0}, "bulk_modulus_at_fixed_shape_and_sites_GPa": 319}, "structures_r2SCAN": {"about": "The atoms are those nearest the guest, in Å from it, with z along the fault's normal.", "cell_ang": [[0.0, -8.963, 0.0], [8.233, 4.482, 0.0], [0.0, 0.0, 36.425]], "at_a_height_of_0.0_ang": ["In 0.000 0.000 0.000", "W -2.810 0.000 0.000", "W -0.850 0.000 -2.691", "W -0.850 0.000 2.691", "W 1.006 -2.276 -1.390", "W 1.006 -2.276 1.390", "W 1.006 2.276 -1.390", "W 1.006 2.276 1.390", "W 2.870 0.000 0.000", "W -1.755 2.227 -1.363", "W -1.755 2.227 1.363", "W -1.755 -2.227 -1.363", "W -1.755 -2.227 1.363", "W 1.889 0.000 -2.643", "W 1.889 0.000 2.643", "W -3.602 0.000 -2.644", "W -3.602 0.000 2.644", "W 0.051 4.482 0.000", "W 0.076 -2.248 -3.953", "W 0.076 -2.248 3.953", "W 0.076 2.248 -3.953", "W 0.076 2.248 3.953", "W 3.734 -2.235 -1.377", "W 3.734 -2.235 1.377", "W 3.734 2.235 -1.377", "W 3.734 2.235 1.377"], "at_the_reference": ["In 0.000 0.000 0.000", "W 2.810 0.000 -0.003", "W -2.810 0.000 0.003", "W -0.938 2.296 1.327", "W 0.938 2.296 -1.327", "W -0.938 -2.296 1.327", "W 0.938 -2.296 -1.327", "W -0.934 0.000 -2.654", "W 0.934 0.000 2.654", "W -1.820 2.223 -1.289", "W 1.820 2.223 1.289", "W -1.820 -2.223 -1.289", "W 1.820 -2.223 1.289", "W -1.814 0.000 2.579", "W 1.814 0.000 -2.579", "W 0.000 -4.482 0.000", "W -3.660 -2.241 1.305", "W 3.660 2.241 -1.305", "W -3.660 2.241 1.305", "W 3.660 -2.241 -1.305", "W 3.672 0.000 2.600", "W -3.672 0.000 -2.600", "W 0.004 2.248 3.901", "W -0.004 2.248 -3.901", "W 0.004 -2.248 3.901", "W -0.004 -2.248 -3.901"]}, "run_times": ["r²SCAN relaxation of the perfect crystal, in the DFT code (1 atoms): 11 s on 8 vCPUs (AMD EPYC).", "a search of a boundary's structures on the learned potential PET-MAD (28 atoms): 39 s on 16 vCPUs (Intel Xeon).", "r²SCAN relaxation of a fault, with single points of it and of the perfect crystal, in the DFT code (28 atoms): 978 s on 16 vCPUs (AMD EPYC).", "a search of a guest's sites and forms on the learned potential PET-MAD (168 atoms): 42 s on 16 vCPUs (Intel Xeon).", "r²SCAN runs of the wide cell without a guest, in the DFT code, 2 runs (168 atoms): 116 to 742 s each on 16 vCPUs (AMD EPYC).", "r²SCAN relaxation and single point of a guest at one site, in the DFT code, 5 runs (168 atoms): 1,375 to 3,523 s each on 32 vCPUs (AMD EPYC, Intel Xeon).", "PBEsol search for the perfect crystal's volume, in the DFT code (1 atoms): 5 s on 8 vCPUs (AMD EPYC).", "PBEsol single points on r²SCAN's structures, in the DFT code, 3 runs (168 atoms): 1,090 to 2,655 s each on 16 vCPUs (AMD EPYC, Intel Xeon, Intel Xeon Platinum 8488C).", "RPBE search for the perfect crystal's volume, in the DFT code (1 atoms): 5 s on 8 vCPUs (AMD EPYC).", "RPBE single points on r²SCAN's structures, in the DFT code, 3 runs (168 atoms): 1,551 to 3,175 s each on 16 vCPUs (AMD EPYC 9755, Intel Xeon, Intel Xeon 6975P-C)."]}